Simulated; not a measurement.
{"material": "Fm-3m MgO(100) on F-43m SiC(110)", "family": "junctions of semiconductors and insulators", "design": {"substrate": "SiC", "film": "MgO", "fit": 1}, "method": "One abrupt interface between two stoichiometric slabs in vacuum, at 0 K, with the film strained to the substrate. Indices are on the axes of each space group's standard setting. Each crystal was relaxed beforehand in r²SCAN+rVV10 in VASP. The learned potential PET-MAD ranked its faces and endings, and with D3 chose the arrangement, and but for magnetic metals and some other magnets set the film's thinning and inner displacements and each slab's far face, which DFT holds as they are. r²SCAN+rVV10 in our DFT code (PAW, 480 eV, dipole correction) relaxed up to 6 Å on each side of the interface, and the same atoms of each slab alone, for up to three pairs of endings. The values are those of the pair with the highest work of separation less the cost of its two cuts, which is the potential's less what the bare slabs gain in DFT. Band edges are those of the unstrained bulk crystals in HSE06, plus any spin–orbit shift from r²SCAN in VASP, lined up by the atoms' potentials in each slab's middle, and followed to the interface along any field there.", "check_against_measurements": {"summary": "The valence offsets were compared with published measurements on 103 pairs, whatever face was measured, and the conduction offsets on 40, many of them derived from measured gaps. They were 0.91 and 0.93 eV off (root mean square). Half of the valence offsets were within 0.38 eV, but 19 missed by over 1 eV, and the worst by 3.9 eV. Sorted afterwards, those with a face that is said to be made neutral by a partly filled plane, or with a warning of a field, did no better than predicting no change, and those with a gap of over 6 eV were about 1.2 eV off. The work and the dipole are unchecked. About a fifth of the library was added after this comparison: most of its magnets, ordered alloys and semimetals, every crystal of over 24 atoms, and those with Pr, Nd or a noble gas.", "properties": {"valence offset": {"bar": "missed, with a mean error in a change of 0.92 eV, against a bar of 0.35 and 1.76 for predicting no change", "least_change_taken_as_resolved": "0.95 eV"}, "conduction offset": {"bar": "missed, with a mean error in a change of 0.70 eV, against a bar of 0.35 and 1.42 for predicting no change", "least_change_taken_as_resolved": "0.95 eV"}}}, "known_limit": "Our DFT code often warns that a k-mesh, which is shifted off Γ, lacks the crystal's symmetry. For 107 bulk crystals with that warning, the HSE06 gaps were within 0.1 eV of VASP's. Its effect on the slabs is untested.", "warnings": ["Nothing tests how far the two crystals would react in time, or whether this interface could be grown. Other faces, endings or oxygen contents can give very different values."], "substrate": {"formula": "SiC", "space_group": "F-43m", "lattice_lengths_A": [4.35, 4.35, 4.35], "face": "(110)", "cells_in_the_ending": 1, "outer_planes_before_relaxing": "SiC, SiC at 1.5 Å", "on_the_relaxed_bare_face": "each element's outermost atom lies at a depth of 0.0 Å for C and 0.2 Å for Si", "hse06_gap_eV": 2.22, "r2scan_rvv10_gap_without_spin_orbit_coupling_eV": 1.68, "spin_orbit_coupling_included": false, "bare_ionisation_energy_eV": 6.72, "bare_electron_affinity_eV": 4.49}, "film": {"formula": "MgO", "space_group": "Fm-3m", "lattice_lengths_A": [4.185, 4.185, 4.185], "face": "(100)", "cells_in_the_ending": 1, "outer_planes_before_relaxing": "MgO, MgO at 2.1 Å", "on_the_relaxed_bare_face": "each element's outermost atom lies at a depth of 0.0 Å for O and 0.0 Å for Mg", "note": "The lattice lengths are the unstrained crystal's, and the bare levels the strained film's.", "hse06_gap_eV": 6.69, "r2scan_rvv10_gap_without_spin_orbit_coupling_eV": 5.78, "spin_orbit_coupling_included": false, "bare_ionisation_energy_eV": 6.34, "bare_electron_affinity_eV": -0.36}, "fit": "3 cells of MgO(100) on 2 of SiC(110), with [011] along [1-10], in 26.8 Å² and 102 atoms; the film is strained by +4.0% and −2.0% in the plane and −0.4% along its normal", "values": {"valence_offset_eV": -2.02, "conduction_offset_eV": 2.45, "work_of_separation_J_per_m2": 1.85, "shortest_distance_across_A": 1.74, "interface_dipole_eV": -2.4, "alignment": "straddling (type I), with the lower conduction edge in SiC and the higher valence edge in SiC"}, "standard_errors": {}, "definitions": {"valence_offset_eV": "The film's valence edge less the substrate's.", "conduction_offset_eV": "The film's conduction edge less the substrate's.", "work_of_separation_J_per_m2": "The energy to part the interface into two relaxed slabs, with the film still strained.", "shortest_distance_across_A": "The shortest distance between an atom of the substrate and one of the film.", "interface_dipole_eV": "How far joining raises the film's levels against the substrate's, from where a common vacuum level puts them."}, "search": ["the learned potential PET-MAD, with D3's dispersion, relaxed 32 placings, and has a work of separation of 1.88 J/m² for this one", "SiC ends, before relaxing and in one cell of its face, in SiC, SiC at 1.5 Å", "MgO ends, before relaxing and in one cell of its face, in MgO, MgO at 2.1 Å"], "other_endings": [], "bonding": "shortest distance across 1.74 Å (O–Si, the film's atom first); contacts within 1.17 times their covalent radii and 0.7 Å of both atoms' shortest: O–Si 3.7 per nm² at 1.74 Å, Mg–C 7.5 per nm² at 2.16–2.40 Å", "structure": {"cell_A": [[3.076, 0.0, 0.0], [0.0, 8.701, 0.0], [0.0, 0.0, 50.4]], "symbols": "Si C Si C Si C Si C Si C Si C Si C Si C Si C Si C Si C Si C Si C Si C Si C Si C Si C Si C Si C Si C Si C Si C Si C Si C Mg O Mg O Mg O Mg O Mg O Mg O Mg O Mg O Mg O Mg O Mg O Mg O Mg O Mg O Mg O Mg O Mg O Mg O Mg O Mg O Mg O Mg O Mg O Mg O Mg O Mg O Mg O", "substrate_atoms": 48, "positions_from_the_learned_potential_A": [[1.53, 1.95, 7.53], [3.07, 1.13, 7.29], [3.08, 0.0, 8.76], [1.54, 3.29, 8.8], [1.54, 2.17, 10.37], [3.07, 1.08, 10.35], [3.08, 0.0, 11.89], [1.54, 3.27, 11.89], [1.54, 2.18, 13.42], [0.0, 1.09, 13.42], [0.0, 0.0, 14.96], [1.54, 3.26, 14.96], [1.54, 2.18, 16.5], [0.0, 1.09, 16.5], [0.0, 0.0, 18.04], [1.54, 3.26, 18.04], [1.54, 2.19, 19.57], [0.0, 1.1, 19.57], [0.0, 8.69, 21.07], [1.54, 3.27, 21.11], [1.54, 2.2, 22.67], [0.0, 1.11, 22.62], [0.0, 8.5, 23.86], [1.54, 3.26, 24.12], [1.53, 6.3, 7.53], [3.07, 5.48, 7.29], [3.08, 4.35, 8.76], [1.54, 7.64, 8.8], [1.54, 6.52, 10.37], [3.07, 5.43, 10.35], [3.08, 4.35, 11.89], [1.54, 7.62, 11.89], [1.54, 6.53, 13.42], [0.0, 5.44, 13.42], [0.0, 4.35, 14.96], [1.54, 7.61, 14.96], [1.54, 6.53, 16.5], [0.0, 5.44, 16.5], [0.0, 4.35, 18.04], [1.54, 7.61, 18.04], [1.54, 6.52, 19.57], [0.0, 5.44, 19.59], [0.0, 4.36, 21.13], [1.54, 7.61, 21.11], [1.54, 6.5, 22.67], [3.08, 5.45, 22.72], [3.08, 4.22, 24.2], [1.54, 7.66, 24.2], [1.54, 3.14, 43.09], [0.0, 1.69, 43.11], [0.0, 1.69, 41.01], [1.54, 3.14, 40.99], [1.54, 0.24, 38.93], [0.0, 1.69, 38.91], [0.0, 1.69, 36.84], [1.54, 0.24, 36.84], [1.54, 3.14, 34.76], [0.0, 1.69, 34.76], [0.0, 1.69, 32.68], [1.54, 3.14, 32.68], [1.54, 3.15, 30.57], [0.0, 1.72, 30.6], [0.0, 1.68, 28.5], [1.54, 3.19, 28.38], [1.54, 2.9, 26.24], [3.08, 1.6, 26.48], [1.54, 0.24, 43.09], [0.0, 7.49, 43.11], [0.0, 7.49, 41.01], [1.54, 0.24, 40.99], [1.54, 6.04, 38.93], [0.0, 7.49, 38.91], [0.0, 7.49, 36.84], [1.54, 6.04, 36.84], [1.54, 0.24, 34.76], [0.0, 7.49, 34.76], [0.0, 7.49, 32.68], [1.54, 0.24, 32.68], [1.54, 0.24, 30.6], [0.0, 7.48, 30.63], [0.0, 7.46, 28.57], [1.54, 0.25, 28.6], [1.54, 0.17, 26.53], [3.08, 7.52, 26.63], [1.54, 6.04, 43.09], [0.0, 4.59, 43.11], [0.0, 4.59, 41.01], [1.54, 6.04, 40.99], [1.54, 3.14, 38.93], [0.0, 4.59, 38.91], [0.0, 4.59, 36.84], [1.54, 3.14, 36.84], [1.54, 6.04, 34.76], [0.0, 4.59, 34.76], [0.0, 4.59, 32.68], [1.54, 6.04, 32.68], [1.54, 6.03, 30.59], [0.0, 4.58, 30.59], [0.0, 4.61, 28.48], [1.54, 5.99, 28.51], [1.54, 6.26, 26.15], [0.0, 4.81, 25.86]], "relaxed_positions_A": [[1.53, 1.95, 7.53], [3.07, 1.13, 7.29], [3.08, 0.0, 8.76], [1.54, 3.29, 8.8], [1.54, 2.17, 10.37], [3.07, 1.08, 10.35], [3.08, 0.0, 11.89], [1.54, 3.27, 11.89], [1.54, 2.18, 13.42], [0.0, 1.09, 13.42], [0.0, 0.0, 14.96], [1.54, 3.26, 14.96], [1.54, 2.18, 16.5], [0.0, 1.09, 16.5], [0.0, 0.0, 18.04], [1.54, 3.26, 18.04], [1.54, 2.19, 19.58], [0.0, 1.1, 19.57], [0.0, 8.68, 21.08], [1.54, 3.27, 21.12], [1.54, 2.19, 22.68], [0.0, 1.11, 22.62], [0.0, 8.53, 23.9], [1.54, 3.25, 24.13], [1.53, 6.3, 7.53], [3.07, 5.48, 7.29], [3.08, 4.35, 8.76], [1.54, 7.64, 8.8], [1.54, 6.52, 10.37], [3.07, 5.43, 10.35], [3.08, 4.35, 11.89], [1.54, 7.62, 11.89], [1.54, 6.53, 13.42], [0.0, 5.44, 13.42], [0.0, 4.35, 14.96], [1.54, 7.61, 14.96], [1.54, 6.53, 16.5], [0.0, 5.44, 16.5], [0.0, 4.35, 18.04], [1.54, 7.61, 18.04], [1.54, 6.52, 19.58], [0.0, 5.43, 19.59], [0.0, 4.35, 21.14], [1.54, 7.6, 21.11], [1.54, 6.5, 22.68], [3.08, 5.45, 22.73], [3.08, 4.22, 24.21], [1.54, 7.66, 24.2], [1.54, 3.14, 43.16], [-0.0, 1.69, 43.18], [-0.0, 1.69, 41.08], [1.54, 3.14, 41.06], [1.54, 0.24, 39.0], [-0.0, 1.69, 38.98], [0.0, 1.69, 36.91], [1.54, 0.24, 36.91], [1.54, 3.14, 34.83], [0.0, 1.69, 34.83], [0.0, 1.69, 32.75], [1.54, 3.14, 32.75], [1.54, 3.14, 30.65], [0.0, 1.72, 30.65], [0.0, 1.68, 28.56], [1.54, 3.19, 28.43], [1.54, 2.9, 26.26], [3.08, 1.6, 26.52], [1.54, 0.24, 43.16], [-0.0, 7.49, 43.18], [-0.0, 7.49, 41.08], [1.54, 0.24, 41.06], [1.54, 6.04, 39.0], [-0.0, 7.49, 38.98], [0.0, 7.49, 36.91], [1.54, 6.04, 36.91], [1.54, 0.24, 34.83], [0.0, 7.49, 34.83], [0.0, 7.49, 32.75], [1.54, 0.24, 32.75], [1.54, 0.24, 30.67], [0.0, 7.48, 30.68], [0.0, 7.46, 28.61], [1.54, 0.26, 28.66], [1.54, 0.17, 26.6], [3.08, 7.52, 26.67], [1.54, 6.04, 43.16], [-0.0, 4.59, 43.18], [-0.0, 4.59, 41.08], [1.54, 6.04, 41.06], [1.54, 3.14, 39.0], [-0.0, 4.59, 38.98], [0.0, 4.59, 36.91], [1.54, 3.14, 36.91], [1.54, 6.04, 34.83], [0.0, 4.59, 34.83], [0.0, 4.59, 32.75], [1.54, 6.04, 32.75], [1.54, 6.03, 30.66], [0.0, 4.57, 30.65], [0.0, 4.62, 28.56], [1.54, 5.99, 28.56], [1.54, 6.27, 26.17], [0.0, 4.83, 25.84]], "largest_force_eV_per_A": 0.055}, "run_times": ["structure search with the learned potential PET-MAD and D3 (102 atoms): 151 s on 16 vCPUs (AMD EPYC).", "r²SCAN+rVV10 potentials and edges of a bulk crystal in our DFT code, 2 runs (2 atoms): 6 s each on 16 vCPUs (Intel Xeon).", "HSE06 band edges of a bulk crystal in our DFT code, 2 runs (2 atoms): 4 to 8 s each on 16 vCPUs (AMD EPYC, Intel Xeon).", "r²SCAN+rVV10 relaxation of a slab in our DFT code, 3 runs (48 to 102 atoms): 25 to 146 s each on 16 vCPUs (AMD EPYC, Intel Xeon).", "r²SCAN+rVV10 single point of a slab in our DFT code, 3 runs (48 to 102 atoms): 16 to 70 s each on 16 vCPUs (AMD EPYC)."]}